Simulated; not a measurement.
{"series": "Adsorption of the chlorosilanes on Si(111), with one CH₃ on each top Si atom", "what_changes": "the number of Cl", "about": "These values are gathered from the members' own records, and the series may have further members that aren't given here. A pair of members is compared in the methods that have both. The methods disagree on it if two put it in opposite orders, each by more than any stated margin, and it's otherwise too close to tell if one is within that margin. Signs are counted likewise. A percentage is null where the mean size is within the margin. Agreement between methods doesn't show that they're right.", "quantities": [{"quantity": "adsorption energy, in eV", "methods_and_checks": ["Plane-wave PAW DFT, with one adsorbate in a periodic slab's cell. A learned potential proposed the poses, r²SCAN+rVV10 relaxed the best, and the other functionals took its lowest structure, which they relaxed again on metals and left as it was elsewhere, so another form may be lower in them. Each value is for the lowest structure found in which the adsorbate stays whole, counted from the clean slab and the free adsorbate, and is negative for binding. A member that reacted in every start, or in effect in its lowest structure, is missing. Reactions weren't searched for and no barrier was calculated, so a member with no remark on a lower product may be only metastable too. Members can also differ in their cell, as each one's coverage shows, and unlike surfaces in their slab's thickness and in how fully they're ended."], "members": [{"member": "SiH4", "note": "0.9 per nm²; no bond to the surface; its class is unchecked against measurements", "r²SCAN+rVV10": -0.15, "rev-vdW-DF2": -0.14, "RPBE-D3": -0.15, "HSE06-D3": -0.18, "ωB97M-V": -0.17}, {"member": "SiH2Cl2", "note": "0.9 per nm²; no bond to the surface; its class is unchecked against measurements", "r²SCAN+rVV10": -0.27, "rev-vdW-DF2": -0.25, "RPBE-D3": -0.25, "HSE06-D3": -0.31, "ωB97M-V": -0.3}, {"member": "SiHCl3", "note": "0.9 per nm²; no bond to the surface; its class is unchecked against measurements", "r²SCAN+rVV10": -0.31, "rev-vdW-DF2": -0.28, "RPBE-D3": -0.28, "HSE06-D3": -0.36, "ωB97M-V": -0.35}, {"member": "SiCl4", "note": "0.9 per nm²; no bond to the surface; its class is unchecked against measurements", "r²SCAN+rVV10": -0.32, "rev-vdW-DF2": -0.29, "RPBE-D3": -0.3, "HSE06-D3": -0.37, "ωB97M-V": -0.37}], "agreement": {"margin": 0.05, "all methods": {"on_each_member's_sign": {"agree": 4, "disagree": 0}, "on_each_pair's_order": {"agree": 3, "disagree": 0, "too_close_to_tell": 3}}, "rev-vdW-DF2 against r²SCAN+rVV10": {"on_each_member's_sign": {"agree": 4, "disagree": 0}, "on_each_pair's_order": {"agree": 3, "disagree": 0, "too_close_to_tell": 3}, "mean_difference": 0.0225, "mean_absolute_difference_as_percent_of_the_mean_size": 8.6, "mean_absolute_difference_in_changes_between_members_as_percent_of_their_mean_size": 12.7}, "RPBE-D3 against r²SCAN+rVV10": {"on_each_member's_sign": {"agree": 4, "disagree": 0}, "on_each_pair's_order": {"agree": 3, "disagree": 0, "too_close_to_tell": 3}, "mean_difference": 0.0175, "mean_absolute_difference_as_percent_of_the_mean_size": 6.7, "mean_absolute_difference_in_changes_between_members_as_percent_of_their_mean_size": 16.4}, "HSE06-D3 against r²SCAN+rVV10": {"on_each_member's_sign": {"agree": 4, "disagree": 0}, "on_each_pair's_order": {"agree": 3, "disagree": 0, "too_close_to_tell": 3}, "mean_difference": -0.0425, "mean_absolute_difference_as_percent_of_the_mean_size": 16.2, "mean_absolute_difference_in_changes_between_members_as_percent_of_their_mean_size": 12.7}, "ωB97M-V against r²SCAN+rVV10": {"on_each_member's_sign": {"agree": 4, "disagree": 0}, "on_each_pair's_order": {"agree": 3, "disagree": 0, "too_close_to_tell": 3}, "mean_difference": -0.035, "mean_absolute_difference_as_percent_of_the_mean_size": 13.3, "mean_absolute_difference_in_changes_between_members_as_percent_of_their_mean_size": 18.2}}}]}